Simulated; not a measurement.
{"formula": "Ba2PN3", "space_group": "P-1", "property": "relaxed structure and formation energy", "method": {"name": "r²SCAN", "program": "dft", "known_error": "On compounds other than oxides and halides in our tests, it missed measured formation enthalpies by 0.06 eV per atom and volumes by 1.6% on average. Its competing phases and elements may have used one too. Put on one zero, their energies agreed within 0.13 meV per atom in nine of ten, but about one magnetic run in fifty ended in another state."}, "notes": ["A learned potential took the relaxation's first steps, and DFT finished it. No distortion of lower symmetry was looked for, except any that an order of spins or orbitals brings, so the crystal may be unstable against one.", "The hull is built from a list of measured and predicted phases of these elements, in the same method. Most of those were relaxed by a learned potential and then loosely by DFT, which in a few left the potential's cell as it was.", "A label such as Ba1 counts that element's sites, in the structure's order.", "The formation energy is relative to bcc Ba, black P (measured enthalpies usually start from red P or else from white P, which lies higher) and N₂ molecules.", "The gap in r²SCAN is typically 20 to 30% too narrow, by our tests."], "values": {"formation_energy_eV_per_atom": -1.112, "energy_above_hull_meV_per_atom": 0, "cohesive_energy_eV_per_atom": 4.75, "band_gap_eV": 2.23, "gap_is_direct": false, "least_direct_gap_eV": 2.3, "density_g_per_cm3": 5.58, "volume_Å3_per_atom": 17.23, "magnetic_order": "none", "dimensions_of_bonding": 3, "is_polar": false, "nearest_neighbours_Å": {"P–N": 1.62, "Ba–N": 2.7}, "neighbours": {"Ba1": "7 N at 2.74 to 3.05 Å and 3 P (1 at 3.26, 1 at 3.34 and 1 at 3.40 Å)", "Ba2": "7 N at 2.70 to 3.19 Å [2 more N at 3.58 to 3.61 Å]", "P": "4 N at 1.62 to 1.74 Å and 5 Ba at 3.26 to 3.42 Å", "N1": "1 P at 1.63 Å and 5 Ba at 2.78 to 3.18 Å", "N2": "2 P at 1.73 and 1.74 Å (90° apart) and 4 Ba at 2.88 to 3.19 Å", "N3": "1 P at 1.62 Å and 5 Ba at 2.70 to 3.05 Å"}, "shortest_distances_of_other_pairs_Å": {"Ba–Ba": 3.47}, "lowest_mixture_of_other_formulas": [{"formula": "Ba3P3N7", "space_group": "P2/c", "share_of_atoms": 0.542, "formation_energy_eV_per_atom": -1.146, "structure_is_by_analogy": true}, {"formula": "Ba5PN5", "space_group": "C2/m", "share_of_atoms": 0.458, "formation_energy_eV_per_atom": -0.903, "structure_is_by_analogy": true}], "energy_above_that_mixture_meV_per_atom": -77}, "structure": {"cell": {"a": 5.942, "b": 6.208, "c": 6.973, "alpha": 72.72, "beta": 66.41, "gamma": 62.31}, "sites": [["Ba", "2i", 0.0752, 0.1921, 0.1602], ["Ba", "2i", 0.3289, 0.5605, 0.3028], ["P", "2i", 0.3744, 0.0552, 0.6797], ["N", "2i", 0.1817, 0.3365, 0.7266], ["N", "2i", 0.3166, 0.9616, 0.4979], ["N", "2i", 0.3914, 0.8489, 0.887]], "relaxed_in": "r²SCAN", "before_relaxation": {"source": "a guess, made by putting other elements into another crystal's structure, and relaxing or resizing it with learned potentials", "space_group": "P-1", "cell": {"a": 5.906, "b": 6.195, "c": 7, "alpha": 72.21, "beta": 65.51, "gamma": 62.18}, "sites": [["Ba", "2i", 0.0727, 0.193, 0.1625], ["Ba", "2i", 0.3229, 0.5591, 0.2998], ["P", "2i", 0.3795, 0.057, 0.681], ["N", "2i", 0.2097, 0.3408, 0.7275], ["N", "2i", 0.298, 0.9925, 0.4987], ["N", "2i", 0.3818, 0.8489, 0.889]]}}, "notes_on_the_results": {"notes": ["Through its 7 N, Ba1 shares a face with 1 Ba, edges with 9 Ba and 3 P, and corners with 5 Ba and 3 P. Through its 7 N, Ba2 shares faces with 2 Ba, edges with 7 Ba and 3 P, and corners with 5 Ba and 3 P. Through its 4 N, P shares edges with 6 Ba and 1 P, and corners with 6 Ba.", "Another structure of this formula, one built by analogy with a form of Ca₂PN₃, in space group Cmce, lies 41 meV per atom above the crystal.", "No moments survive from a start with parallel spins.", "The band gap is indirect, from Γ to the zone-boundary point k = (0, 0.5, 0.5). The least direct gap lies at the zone-boundary point k = (0, 0.5, 0.5). Here k is in the reciprocal axes of the conventional cell."]}, "run_times": {"relaxation_and_ground_state": ["The learned potential PET-MAD, first guess at the structure, which DFT may not use (12 atoms): 20 s on 4 vCPUs (AMD EPYC).", "r²SCAN single point (12 atoms, 48 k-points, spin-polarised): 13 s on 4 vCPUs (AMD EPYC).", "r²SCAN single point (12 atoms, 210 k-points): 8 s on 16 vCPUs (AMD EPYC).", "r²SCAN relaxation (12 atoms, 48 k-points, 9 steps): 10 s on 16 vCPUs (AMD EPYC).", "r²SCAN single point with band energies (12 atoms, 48 k-points, bands at 196 k-points): 9 s on 16 vCPUs (AMD EPYC).", "r²SCAN single point with band energies (12 atoms, 48 k-points, bands at 44 k-points): 11 s on 4 vCPUs (AMD EPYC).", "Together these used 10 vCPU-minutes."]}}